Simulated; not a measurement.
{"reaction": "Ga(CH3)2F + Al(CH3)3 → Ga(CH3)3 + Al(CH3)2F", "what": "Exchange of ligands in the gas: F on Ga changes places with CH3 on the Al of Al(CH3)3.", "about": "One reaction of two uncharged molecules in the gas. The first is a precursor for atomic layer or chemical vapour deposition, a fragment of one or the product of its earlier exchanges, and the other a co-reactant, etchant, by-product or radical that it may meet. Such reactions run where doses overlap, and are only analogues of those on a surface. The reaction was listed by rule, so the same pair may react faster in another way, and its molecules may never have been made. Each is taken as a monomer, though some, such as BH3 and many of Al's, dimerise. Formulas show which atoms are joined, and no multiple bonds.", "method": {"program": "PySCF 2.15.1, in Gaussian basis sets with density fitting. Elements beyond Kr have scalar-relativistic core potentials, and lighter ones no relativity.", "search": "The learned potential OrbMol-v2 searched each molecule's shapes, conformers and spins. It sought the path from random guesses with the bonds half made, and by drawing the free molecules together, and followed each saddle down on both sides. Isomers of one complex are taken to interconvert freely.", "structures": "The lowest few forms of each molecule and the lowest path's saddles were relaxed in ωB97X-D3(BJ), in def2-TZVP with def2-SVP on C and H. So were that path's intermediates, and the reactants' complex and the deepest one where the potential binds them by over 34 kJ/mol, in one whole spin. That functional also gave the harmonic vibrations (by finite differences), the dipoles, the Mayer bond orders and the Hirshfeld charges, whose free atoms are spherical, spin-restricted Hartree–Fock ones.", "energies": "Single points on those structures in def2-TZVPD, with no counterpoise correction. ωB97M-V is the main method, and each molecule has the spin that is lowest in it. Open shells are unrestricted, and so is a singlet saddle, pair's complex or molecule with a partly filled d shell, where ωB97X-D3(BJ) finds that lower. Those states were tested for stability only in that functional, from which the others start. The d⁰ molecules of Cr, Ru and Os were tested too, unless a doubt says otherwise, but are taken as open shells only where all four functionals prefer that by 8 kJ/mol or more, since exact exchange favours it. Other singlet molecules are restricted and untested. r²SCAN has no exact exchange, and usually puts barriers too low. Spin–orbit coupling is left out, but for the levels of free O, OH and halogen atoms, which are from separate first-order PBE0 runs in our DFT code.", "CCSD(T)": "On restricted Hartree–Fock orbitals with a frozen core, in def2-TZVPP, plus MP2's change on going to def2-QZVPP. It isn't extrapolated to a complete basis. Transition metals' outer s and p shells, and the d shells of Ga to Br and In to I, are correlated in these valence bases with no counterpoise correction, which overbinds their saddles and complexes (by up to 26 kJ/mol, or 39%, in a few tests in MP2).", "thermal_terms": "Ideal gases at 1 bar, of rigid rotors with unscaled harmonic vibrations, each in one conformer. The entropy of modes under about 100 cm⁻¹ is damped by Grimme's formula. All the methods share these terms.", "rates": "Transition-state theory from the free reactants over each saddle, with Eckart's tunnelling. That is in series with their meeting, as hard spheres 5 Å across, and with the products' parting, by detailed balance with such a meeting (or for a single product, with its falling apart at kT/h). They're forward rates, in the limit of high pressure, with any complex in a steady state. An error of 10 kJ/mol changes one eightfold at 300 °C. The shared entropies' error can be tenfold too, and isn't in the spread."}, "known_errors": ["Against measurements on small molecules, ωB97M-V missed three of our five marks. Its reaction enthalpies are off by 7 kJ/mol on average (8%) in 27 cases with no transition metal, which passed, and by 20 (24%) in 14 with one, which missed. Its 16 rates of abstraction are off threefold on average, which passed. Its 12 other rates are off twentyfold, and their changes between like cases by 106%, which missed. The worst are its only two of transition metals: Ti(NMe2)4 with NH3 is ten million times too slow, for no known reason, and Fe(CO)4 with H2, which changes spin, 20,000 times too fast. Its 20 activation energies are off by 7 kJ/mol (42%), which missed. In that order CCSD(T), which lacks that Ti case, is off by 6%, 16%, elevenfold, eightfold and 21%. Four more cases have no calculated rate. Nearly all the rates are of silanes and germanes, and none is of Mo, W, Ru, Rh or Ir, nor of an exchange between centres, a silylation, an addition to an oxo or a transfer of O.", "In 47 random cases with a rate, most of them small, a separate search from other random starts gave one over ten times higher in 1 (2%), by 300,000 times, and over ten times lower in 2.", "DFT refines only the potential's lowest saddle for a stage, unless that fails. "], "molecules": {"Ga(CH3)2F": {"spin": "singlet", "reacting_bonds": ["Ga–F 1.78 Å, order 0.93"], "charges_e": ["Ga +0.59"], "dipole_D": 2.86, "symmetry_number": 2}, "Al(CH3)3": {"spin": "singlet", "reacting_bonds": ["Al–C 1.96 Å, order 1.05"], "dipole_D": 0.01, "symmetry_number": 6}, "Ga(CH3)3": {"spin": "singlet", "reacting_bonds": ["Ga–C 1.97 Å, order 1.03"], "charges_e": ["Ga +0.52"], "dipole_D": 0.0, "symmetry_number": 6}, "Al(CH3)2F": {"spin": "singlet", "reacting_bonds": ["Al–F 1.67 Å, order 1.06"], "charges_e": ["Al +0.65"], "dipole_D": 1.97, "symmetry_number": 2}}, "reaction_enthalpy_at_298_K_kJ_mol": {"ωB97M-V": -70.4, "PW6B95-D3(BJ)": -68.8, "PBE0-D3(BJ)": -68.3, "r²SCAN-D4": -68.3, "CCSD(T)": -77.9, "range": "9.6 kJ/mol, 14% of their mean size", "signs": "agree"}, "of_which_zero_point_kJ_mol": 1.3, "reaction_entropy_at_298_K_J_mol_K": -0.3, "ωB97M-V_reaction_free_energy_at_1_bar_kJ_mol": {"100 °C": -70.3, "200 °C": -70.3, "300 °C": -70.2, "400 °C": -70.1}, "paths": [{"whole_spin": "singlet", "tries": 64, "path": "The lowest found. A lower one may exist.", "stages": [{"no_barrier": "On the potential the free reactants can fall together into the products' complex with no barrier. ωB97X-D3(BJ) single points at 27 places on that approach, from +3 to -171 kJ/mol over those molecules in their lowest spins, show none over 4 kJ/mol, though one between two of them wouldn't show, and that functional and basis tend to bind more than ωB97M-V does."}], "lowest_complexes_found": [{"what": "the products' complex", "enthalpy_over_the_free_reactants_at_298_K_kJ_mol": {"ωB97M-V": -147.7, "PW6B95-D3(BJ)": -145.5, "PBE0-D3(BJ)": -146.7, "r²SCAN-D4": -154.3, "range": "8.8 kJ/mol, 6% of their mean size", "signs": "agree"}, "entropy_at_298_K_J_mol_K": -185.8, "parting": ["Ga–F 2.02 Å, order 0.36", "Al–C 2.18 Å, order 0.54"], "forming": ["Ga–C 2.14 Å, order 0.61", "Al–F 1.78 Å, order 0.67"], "charge_on_the_first_reactants_atoms_e": -0.03}, {"what": "the reactants' complex", "enthalpy_over_the_free_reactants_at_298_K_kJ_mol": {"ωB97M-V": -50.6, "PW6B95-D3(BJ)": -51.1, "PBE0-D3(BJ)": -57.3, "r²SCAN-D4": -63.0, "range": "12.4 kJ/mol, 22% of their mean size", "signs": "agree"}, "entropy_at_298_K_J_mol_K": -197.3, "parting": ["Ga–F 1.79 Å, order 0.92", "Al–C 2.17 Å, order 0.56"], "forming": ["Ga–C 2.12 Å, order 0.57", "Al–F 3.47 Å, order 0.00"], "other_bonds_between_the_two": ["Ga–Al 2.54 Å, order 0.24", "C–Al 2.16 Å, order 0.57"], "charge_on_the_first_reactants_atoms_e": -0.03}]}], "rates": {"no_saddle": "The methods enter only by the reaction's free energy, so their agreement says nothing of the rate's error.", "°C": [100, 200, 300, 400], "log10_rate_constant_cm3_per_molecule_and_s": {"hard spheres": [-9.5, -9.4, -9.4, -9.4]}, "ωB97M-V_log10_chance_per_collision": [0.0, 0.0, 0.0, 0.0], "ωB97M-V_limited_at_300_°C_by": "the reactants' meeting, so this is only a ceiling, and the need to line up can make the real rate far lower"}, "run_times": ["search over shapes, conformers and spins, with the learned potential OrbMol-v2, 4 runs (10 to 13 atoms): 19 to 26 s each on 4 vCPUs (AMD EPYC, Intel Xeon).", "ωB97X-D3(BJ) relaxations and vibrations, and single points in four functionals, in PySCF, 4 runs (10 to 13 atoms): 127 to 341 s each on 4 vCPUs (AMD EPYC, Intel Xeon).", "search for a reaction's path, with the learned potential OrbMol-v2 (23 atoms): 647 s on 16 vCPUs (AMD EPYC).", "ωB97X-D3(BJ) single points along a path, in PySCF (23 atoms): 769 s on 8 vCPUs (AMD EPYC).", "ωB97X-D3(BJ) relaxation of a complex, its vibrations, and single points in four functionals, in PySCF, 2 runs (23 atoms): 1,270 to 1,837 s each on 8 vCPUs (AMD EPYC).", "CCSD(T) in a triple-zeta basis, and MP2 in that and a quadruple-zeta one, in PySCF, 4 runs (10 to 13 atoms): 176 to 567 s each on 8 vCPUs (AMD EPYC, Intel Xeon)."]}